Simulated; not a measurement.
{"formula": "Ca9Sn5", "space_group": "R-3", "property": "orbital make-up of the electronic states", "method": {"name": "r²SCAN, with Löwdin's projections of the states", "program": "our DFT code", "known_error": "In our tests on 61 crystals, our DFT code and VASP agreed within 0.05 eV on a centre and 1 point on a share nine times in ten, but another choice of orbitals often changes a share by 10 to 60% of itself, and typically moves a centre by 0.1 eV, or by 0.3 for an early metal's d and 0.7 for a metal's p."}, "notes": ["Our DFT code projects the states on free atoms' orbitals, made orthogonal by Löwdin's method, and our own script averages over energy, so counts and shares are approximate.", "A shell's centre is the mean energy of the middle 80% of its filled states, over all its element's atoms, and its marks are the means around their 10% and 90% points. Its count includes its share of the bonds, so a formally empty shell has one too.", "Energies are from the valence-band top, and states are counted down to −17 eV. A shell may have gaps between its marks, so its centre is a mean and needn't be a level. Weight in a distant band can pull a mark far out, and the centre too.", "The shares of the highest filled and the lowest empty state are means over any states that are degenerate with them. Those within 0.3 eV can differ, since a flatter band nearby can outweigh that state.", "The rest of the states lies in shells that aren't named, such as most elements' outer s, or in no orbital, as between the atoms. Most metals' empty p shells aren't projected on, so their neighbours' counts and shares take in part of that weight.", "The empty d shell of Ca is projected on for the shares, and not for the counts.", "The d shell of Ca is wide enough to take in part of the neighbours' states, so its weight in the filled states can be too high.", "These states are calculated without spin–orbit coupling, which would split Sn 5p."], "caution": "The crystal's structure or ground state is in some doubt; see the notes after the results.", "structure": {"cell": {"a": 14.704, "c": 14.398}, "sites": [["Ca", "18f", 0.062, 0.204, 0.2541], ["Ca", "18f", 0.0738, 0.2356, 0.9241], ["Ca", "18f", 0.0759, 0.2387, 0.5702], ["Sn", "6c", 0, 0, 0.1072], ["Sn", "6c", 0, 0, 0.3947], ["Sn", "18f", 0.0037, 0.328, 0.748]], "relaxed_in": "r²SCAN", "starting_structure": "a guess, made by putting other elements into another crystal's structure, and relaxing or resizing it with learned potentials"}, "values": {"filled_shells": {"Sn 5s": {"electrons_per_atom": 1.7, "centre_eV": -6.59, "lower_mark_eV": -7.6, "upper_mark_eV": -4.6}, "Sn 5p": {"electrons_per_atom": 4.3, "centre_eV": -1.16, "lower_mark_eV": -2.4, "upper_mark_eV": -0.3}}, "shares_within_0.3_eV_of_the_valence_band_top_percent": {"Sn 5p": 61, "Ca 3d": 34, "the rest": 5}, "shares_within_0.3_eV_of_the_conduction_band_bottom_percent": {"Ca 3d": 59, "Sn 5p": 27, "Sn 5s": 4, "the rest": 10}, "shares_of_the_highest_filled_state_percent": {"Sn 5p": 61, "Ca 3d": 36, "the rest": 3}, "shares_of_the_lowest_empty_state_percent": {"Ca 3d": 63, "Sn 5p": 22, "Sn 5s": 3, "the rest": 12}}, "ground_state": {"method": "r²SCAN", "program": "our DFT code", "energy_above_hull_meV_per_atom": 14, "magnetic_order": "none"}, "notes_on_the_results": {"notes": ["The remaining notes are on the crystal's structure and ground state.", "The ground state's band edges weren't searched for again with spin–orbit coupling, so its gap with that may be too wide.", "In r²SCAN, a gap as narrow as this crystal's is often half the real one, or less."]}, "run_times": {"this_property": ["Our DFT code, r²SCAN single point with density of states, 2 runs (28 atoms, 3×3×3 k-mesh, 6×6×6 k-mesh for the density of states): 2.1 to 2.6 min each on 16 vCPUs (Intel Xeon).", "Of these, the runs added for the analysis of the shells (methods run: r²SCAN) used 41 vCPU-minutes.", "Of these, the runs added for the analysis of the band edges (methods run: r²SCAN) used 34 vCPU-minutes.", "A calculation may also rest on runs that weren't added for it."]}}